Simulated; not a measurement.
{"series": "Adsorption of the chlorosilanes on amorphous Al₂O₃ with 7.2 F per nm², beyond DFT", "what_changes": "the number of Cl", "about": "These values are gathered from the members' own records, and the series may have further members that aren't given here. A pair of members is compared in the methods that have both. The methods disagree on it if two put it in opposite orders, each by more than any stated margin, and it's otherwise too close to tell if one is within that margin. Signs are counted likewise. A percentage is null where the mean size is within the margin. Agreement between methods doesn't show that they're right.", "quantities": [{"quantity": "adsorption energy, in eV", "methods_and_checks": ["Plane-wave PAW DFT, with one adsorbate in a periodic slab's cell. A learned potential proposed the poses, r²SCAN+rVV10 relaxed the best, and the other functionals took its lowest structure, which they relaxed again on metals and left as it was elsewhere, so another form may be lower in them. Each value is for the lowest structure found in which the adsorbate stays whole, counted from the clean slab and the free adsorbate, and is negative for binding. A member that reacted in every start, or in effect in its lowest structure, is missing. Reactions weren't searched for and no barrier was calculated, so a member with no remark on a lower product may be only metastable too. Members can also differ in their cell, as each one's coverage shows, and unlike surfaces in their slab's thickness and in how fully they're ended. The methods beyond DFT are single points on r²SCAN+rVV10's structures. The RPA takes the whole slab and PBEsol's orbitals, and rSE adds renormalised single excitations. A CCSD(T)-corrected value is RPA+rSE's on the slab, or failing that r²SCAN+rVV10's, plus CCSD(T)'s difference from it on a capped cluster."], "members": [{"member": "SiH4", "note": "0.9 per nm²; H partly bonded to the surface's Al at 1.98 Å; counted from a metastable form of the clean slab; in r²SCAN+rVV10 its class is unchecked against measurements; in RPA+rSE its class is unchecked against measurements", "RPA+rSE": -0.43, "RPA": -0.31, "r²SCAN+rVV10": -0.45, "rev-vdW-DF2": -0.4, "RPBE-D3": -0.39, "HSE06-D3": -0.52, "ωB97M-V": -0.46}, {"member": "SiCl4", "note": "0.9 per nm²; Cl partly bonded to the surface's Al at 2.72 Å; counted from a metastable form of the clean slab; in r²SCAN+rVV10 its class is unchecked against measurements; in RPA+rSE its class is unchecked against measurements", "RPA+rSE": -0.55, "RPA": -0.41, "r²SCAN+rVV10": -0.61, "rev-vdW-DF2": -0.52, "RPBE-D3": -0.53, "HSE06-D3": -0.74, "ωB97M-V": -0.66}], "agreement": {"margin": 0.05, "all methods": {"on_each_member's_sign": {"agree": 2, "disagree": 0}, "on_each_pair's_order": {"agree": 1, "disagree": 0}}, "RPA against RPA+rSE": {"on_each_member's_sign": {"agree": 2, "disagree": 0}, "on_each_pair's_order": {"agree": 1, "disagree": 0}, "mean_difference": 0.13, "mean_absolute_difference_as_percent_of_the_mean_size": 26.5, "mean_absolute_difference_in_changes_between_members_as_percent_of_their_mean_size": 16.7}, "r²SCAN+rVV10 against RPA+rSE": {"on_each_member's_sign": {"agree": 2, "disagree": 0}, "on_each_pair's_order": {"agree": 1, "disagree": 0}, "mean_difference": -0.04, "mean_absolute_difference_as_percent_of_the_mean_size": 8.2, "mean_absolute_difference_in_changes_between_members_as_percent_of_their_mean_size": 33.3}, "rev-vdW-DF2 against RPA+rSE": {"on_each_member's_sign": {"agree": 2, "disagree": 0}, "on_each_pair's_order": {"agree": 1, "disagree": 0}, "mean_difference": 0.03, "mean_absolute_difference_as_percent_of_the_mean_size": 6.1, "mean_absolute_difference_in_changes_between_members_as_percent_of_their_mean_size": 0.0}, "RPBE-D3 against RPA+rSE": {"on_each_member's_sign": {"agree": 2, "disagree": 0}, "on_each_pair's_order": {"agree": 1, "disagree": 0}, "mean_difference": 0.03, "mean_absolute_difference_as_percent_of_the_mean_size": 6.1, "mean_absolute_difference_in_changes_between_members_as_percent_of_their_mean_size": 16.7}, "HSE06-D3 against RPA+rSE": {"on_each_member's_sign": {"agree": 2, "disagree": 0}, "on_each_pair's_order": {"agree": 1, "disagree": 0}, "mean_difference": -0.14, "mean_absolute_difference_as_percent_of_the_mean_size": 28.6, "mean_absolute_difference_in_changes_between_members_as_percent_of_their_mean_size": 83.3}, "ωB97M-V against RPA+rSE": {"on_each_member's_sign": {"agree": 2, "disagree": 0}, "on_each_pair's_order": {"agree": 1, "disagree": 0}, "mean_difference": -0.07, "mean_absolute_difference_as_percent_of_the_mean_size": 14.3, "mean_absolute_difference_in_changes_between_members_as_percent_of_their_mean_size": 66.7}}}]}